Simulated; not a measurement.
{"series": "Mo clusters on W(110)", "what_changes": "the number of atoms", "about": "These values are gathered from the members' own records, and the series may have further members that aren't given here. A pair of members is compared in the methods that have both. The methods disagree on it if two put it in opposite orders, each by more than any stated margin, and it's otherwise too close to tell if one is within that margin. Signs are counted likewise. A percentage is null where the mean size is within the margin. Agreement between methods doesn't show that they're right.", "quantities": [{"quantity": "binding of the last atom, against a lone adatom, in eV", "methods_and_checks": ["Slab DFT in our DFT code, on the lowest flat and heaped clusters that a search with learned potentials and DFT found. Each semilocal method relaxed those, and any hybrid's or VASP's values are single points. A positive binding is a gain. One that breaks or much stretches a bond of the slab counts as reacted, and is used only where no other was found, or where most clusters react. A cluster is heaped if an atom sits on top of others, or stands over 1.2 Å above one and clearly further from the slab, so an upright one counts. Any other is called flat, and can be tilted, puckered or even three-dimensional. Either may be a saddle. This method missed our own marks against measurements. In r²SCAN+rVV10, dimers' binding on metals had a median error of 47% (0.09 eV; always guessing the measured median gives 34%), too strong in 6 of 14, with the right sign in 10 of 11 changes over 0.1 eV. Lone atoms' binding, nearly all on metals, had a median error of 26% (0.53 eV; always guessing the measured median gives 15%), too strong in 21 of 26, with the right sign in 48 of 62 changes over 0.1 eV. Whether the flat cluster of six is the lower gave the observed wetting in 50 of 59 pairs, and wrongly said 'wets' in 9 and 'does not wet' in 0, while guessing that metals alone are wetted gets 50. No nitride, silica or passivated face was among these. The search can miss a form's lowest cluster, and the slab, its mesh or a sheet's cell can be too small. A search of twice the effort from another seed, on 25 random pairs whose surface mostly stays intact, ended over 0.1 eV lower for 8 of 129 structures and as much higher for 1 (by at most 1.2 eV, or 11% of that one's binding against free atoms). It found 6 forms that the first hadn't, and missed 3. With a denser mesh (and a metal one layer thicker) or a wider sheet, the binding per atom of 12 clusters of four against free atoms moved by at most 0.09 eV (2%). Heaped less flat moved by at most 0.11 eV (10% of its mean size), but for one case whose new search missed the lowest heap, by 2.0 eV."], "members": [{"member": "2 atoms", "r²SCAN+rVV10": 0.15, "RPBE": 0.14, "PBEsol": 0.29}, {"member": "3 atoms", "r²SCAN+rVV10": 0.3, "RPBE": 0.25, "PBEsol": 0.39}, {"member": "4 atoms", "r²SCAN+rVV10": 0.67, "RPBE": 0.5, "PBEsol": 0.79}, {"member": "5 atoms", "r²SCAN+rVV10": 0.24, "RPBE": 0.22, "PBEsol": 0.36}, {"member": "6 atoms", "note": "Its own record lists doubts.", "r²SCAN+rVV10": 0.61, "RPBE": 0.51, "PBEsol": 0.83}], "agreement": {"margin": 0.05, "all methods": {"on_each_member's_sign": {"agree": 5, "disagree": 0}, "on_each_pair's_order": {"agree": 8, "disagree": 0, "too_close_to_tell": 2}}, "RPBE against r²SCAN+rVV10": {"on_each_member's_sign": {"agree": 5, "disagree": 0}, "on_each_pair's_order": {"agree": 8, "disagree": 0, "too_close_to_tell": 2}, "mean_difference": -0.07, "mean_absolute_difference_as_percent_of_the_mean_size": 17.8, "mean_absolute_difference_in_changes_between_members_as_percent_of_their_mean_size": 28.4}, "PBEsol against r²SCAN+rVV10": {"on_each_member's_sign": {"agree": 5, "disagree": 0}, "on_each_pair's_order": {"agree": 8, "disagree": 0, "too_close_to_tell": 2}, "mean_difference": 0.138, "mean_absolute_difference_as_percent_of_the_mean_size": 35.0, "mean_absolute_difference_in_changes_between_members_as_percent_of_their_mean_size": 19.9}}}, {"quantity": "energy per atom over the bulk metal, in eV", "methods_and_checks": ["Slab DFT in our DFT code, on the lowest flat and heaped clusters that a search with learned potentials and DFT found. Each semilocal method relaxed those, and any hybrid's or VASP's values are single points. A positive binding is a gain. One that breaks or much stretches a bond of the slab counts as reacted, and is used only where no other was found, or where most clusters react. A cluster is heaped if an atom sits on top of others, or stands over 1.2 Å above one and clearly further from the slab, so an upright one counts. Any other is called flat, and can be tilted, puckered or even three-dimensional. Either may be a saddle. This method missed our own marks against measurements. In r²SCAN+rVV10, dimers' binding on metals had a median error of 47% (0.09 eV; always guessing the measured median gives 34%), too strong in 6 of 14, with the right sign in 10 of 11 changes over 0.1 eV. Lone atoms' binding, nearly all on metals, had a median error of 26% (0.53 eV; always guessing the measured median gives 15%), too strong in 21 of 26, with the right sign in 48 of 62 changes over 0.1 eV. Whether the flat cluster of six is the lower gave the observed wetting in 50 of 59 pairs, and wrongly said 'wets' in 9 and 'does not wet' in 0, while guessing that metals alone are wetted gets 50. No nitride, silica or passivated face was among these. The search can miss a form's lowest cluster, and the slab, its mesh or a sheet's cell can be too small. A search of twice the effort from another seed, on 25 random pairs whose surface mostly stays intact, ended over 0.1 eV lower for 8 of 129 structures and as much higher for 1 (by at most 1.2 eV, or 11% of that one's binding against free atoms). It found 6 forms that the first hadn't, and missed 3. With a denser mesh (and a metal one layer thicker) or a wider sheet, the binding per atom of 12 clusters of four against free atoms moved by at most 0.09 eV (2%). Heaped less flat moved by at most 0.11 eV (10% of its mean size), but for one case whose new search missed the lowest heap, by 2.0 eV."], "members": [{"member": "2 atoms", "r²SCAN+rVV10": 0.67, "RPBE": 0.53, "PBEsol": 0.76}, {"member": "3 atoms", "r²SCAN+rVV10": 0.6, "RPBE": 0.47, "PBEsol": 0.68}, {"member": "4 atoms", "r²SCAN+rVV10": 0.47, "RPBE": 0.38, "PBEsol": 0.54}, {"member": "5 atoms", "r²SCAN+rVV10": 0.47, "RPBE": 0.38, "PBEsol": 0.54}, {"member": "6 atoms", "note": "Its own record lists doubts.", "r²SCAN+rVV10": 0.42, "RPBE": 0.33, "PBEsol": 0.47}], "agreement": {"margin": 0.04, "all methods": {"on_each_member's_sign": {"agree": 5, "disagree": 0}, "on_each_pair's_order": {"agree": 9, "disagree": 0, "too_close_to_tell": 1}}, "RPBE against r²SCAN+rVV10": {"on_each_member's_sign": {"agree": 5, "disagree": 0}, "on_each_pair's_order": {"agree": 9, "disagree": 0, "too_close_to_tell": 1}, "mean_difference": -0.108, "mean_absolute_difference_as_percent_of_the_mean_size": 20.5, "mean_absolute_difference_in_changes_between_members_as_percent_of_their_mean_size": 22.2}, "PBEsol against r²SCAN+rVV10": {"on_each_member's_sign": {"agree": 5, "disagree": 0}, "on_each_pair's_order": {"agree": 9, "disagree": 0, "too_close_to_tell": 1}, "mean_difference": 0.072, "mean_absolute_difference_as_percent_of_the_mean_size": 13.7, "mean_absolute_difference_in_changes_between_members_as_percent_of_their_mean_size": 14.3}}}, {"quantity": "heaped less flat, for the whole cluster (positive if flat is lower), in eV", "methods_and_checks": ["Slab DFT in our DFT code, on the lowest flat and heaped clusters that a search with learned potentials and DFT found. Each semilocal method relaxed those, and any hybrid's or VASP's values are single points. A positive binding is a gain. One that breaks or much stretches a bond of the slab counts as reacted, and is used only where no other was found, or where most clusters react. A cluster is heaped if an atom sits on top of others, or stands over 1.2 Å above one and clearly further from the slab, so an upright one counts. Any other is called flat, and can be tilted, puckered or even three-dimensional. Either may be a saddle. This method missed our own marks against measurements. In r²SCAN+rVV10, dimers' binding on metals had a median error of 47% (0.09 eV; always guessing the measured median gives 34%), too strong in 6 of 14, with the right sign in 10 of 11 changes over 0.1 eV. Lone atoms' binding, nearly all on metals, had a median error of 26% (0.53 eV; always guessing the measured median gives 15%), too strong in 21 of 26, with the right sign in 48 of 62 changes over 0.1 eV. Whether the flat cluster of six is the lower gave the observed wetting in 50 of 59 pairs, and wrongly said 'wets' in 9 and 'does not wet' in 0, while guessing that metals alone are wetted gets 50. No nitride, silica or passivated face was among these. The search can miss a form's lowest cluster, and the slab, its mesh or a sheet's cell can be too small. A search of twice the effort from another seed, on 25 random pairs whose surface mostly stays intact, ended over 0.1 eV lower for 8 of 129 structures and as much higher for 1 (by at most 1.2 eV, or 11% of that one's binding against free atoms). It found 6 forms that the first hadn't, and missed 3. With a denser mesh (and a metal one layer thicker) or a wider sheet, the binding per atom of 12 clusters of four against free atoms moved by at most 0.09 eV (2%). Heaped less flat moved by at most 0.11 eV (10% of its mean size), but for one case whose new search missed the lowest heap, by 2.0 eV."], "members": [{"member": "4 atoms", "r²SCAN+rVV10": 2.68, "RPBE": 2.25, "PBEsol": 2.45}, {"member": "5 atoms", "r²SCAN+rVV10": 1.9, "RPBE": 1.76, "PBEsol": 1.79}, {"member": "6 atoms", "note": "Its own record lists doubts.", "r²SCAN+rVV10": 2.05, "RPBE": 1.7, "PBEsol": 2.0}], "agreement": {"margin": 0.05, "all methods": {"on_each_member's_sign": {"agree": 3, "disagree": 0}, "on_each_pair's_order": {"agree": 2, "disagree": 1}}, "RPBE against r²SCAN+rVV10": {"on_each_member's_sign": {"agree": 3, "disagree": 0}, "on_each_pair's_order": {"agree": 2, "disagree": 1}, "mean_difference": -0.307, "mean_absolute_difference_as_percent_of_the_mean_size": 13.9, "mean_absolute_difference_in_changes_between_members_as_percent_of_their_mean_size": 37.2}, "PBEsol against r²SCAN+rVV10": {"on_each_member's_sign": {"agree": 3, "disagree": 0}, "on_each_pair's_order": {"agree": 3, "disagree": 0}, "mean_difference": -0.13, "mean_absolute_difference_as_percent_of_the_mean_size": 5.9, "mean_absolute_difference_in_changes_between_members_as_percent_of_their_mean_size": 23.1}}}]}